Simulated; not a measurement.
{"property": "binding of a point defect to a dislocation", "host": "Nb", "host_structure": "bcc", "dislocation": "1/2⟨111⟩ screw dislocation", "burgers_vector": "1/2⟨111⟩, 2.83 Å long", "line": "⟨111⟩", "defect": "interstitial F", "series": ["Interstitials at the 1/2⟨111⟩ screw dislocation in Nb, by defect", "Interstitial F at the dislocations of Nb, by dislocation", "Interstitial F at the 1/2⟨111⟩ screw dislocation in bcc elements, by host"], "definition": "The defect's energy in the perfect crystal less that at its best place found at the core, each over the same cell without it, so that a positive value means attraction. The defect is defined by the atoms added and removed, and may take any shape.", "cell": "A periodic cell of 405 atoms, 8.5 Å long along the line, has two straight dislocations of opposite sign. Each lies 20 Å from the nearest other, and the cell was strained to cancel its mean normal stresses across the line, which leaves shear stresses of up to 0.1 GPa. One dislocation takes the defect.", "method": "Plane-wave PAW DFT in our DFT code, at 0 K, with no vibrations or spin–orbit coupling. Every run has a cutoff of 330 eV (the middle of its fade, and below the program's default for many elements) and Gaussian smearing of 0.25 eV. PBEsol relaxed the structures, at its own lattice. The values in r²SCAN and RPBE are single points on those, scaled to each one's own volume. Each supercell's energy follows our DFT code's search for lower electronic states, magnetic ones included. The reference is a perfect supercell of 216 atoms with the same length along the line. Forces are under 0.02 eV/Å, with the atoms over 11 Å across the line from the defect held, on a 1×1×2 k-mesh that is shifted by a quarter step. Half-shifted meshes of 2×2×7 and 3×3×7 in the two cells, run from the same moments with no new search, change PBEsol's binding by +0.05 eV, which is added to each method's value. They also decide between places within 0.08 eV.", "search": "At the core the learned potential PET-MAD made 85 relaxations, from unlike hollows and other places and from random leaps. DFT relaxed 4 structures: the lowest of those. The perfect crystal was searched likewise, with 1 in DFT.", "known_errors": "This kind of calculation narrowly missed its check against measurements. r²SCAN gave 9 of 13 bindings within a factor of 1.5 (median error 18%), while H in Al, N in Fe, O in Ta and Ag in Al were 36 to 70% too weak. Differences between like cases had 13 of 16 signs right, but a median error of 53%, where 50% was allowed. That covers only the hosts Al, Fe, Ni, Cu, Ag, Ta and W. In a test with embedded-atom potentials, this cell bound a vacancy 1% more strongly in W and 7% more strongly in Fe than a cell over twice as wide. In 5 DFT repeats, a line at least half as long again changed the binding by 0.015 eV (3%) on average. In 11 random cases, a search twice as wide and from another seed changed none by over 0.03 eV (3%). On nine bindings in Al, Cu, Mo and W, eight of them in smaller cells, r²SCAN in VASP differed by 0.012 eV (2%) on average, and by at most 0.035 eV (9%). On 27 in Al, Nb and Ta it differed by 0.029 eV (4%) on average, and most for Fe, whose moments differed too: by 0.12 eV (14%) in Ta, and by 0.23 eV in Nb, where our DFT code found no binding. In 58 tests of r²SCAN, PBEsol and RPBE on small cells, these settings gave forces within 0.5% of those at 600 eV with the default cores.", "binding_energy_eV": {"PBEsol": 0.14, "r²SCAN": 0.01, "RPBE": 0.1}, "agreement": "At least one is within 0.03 eV of zero, so the sign is unsure. They span 0.13 eV, or 156% of their mean size.", "by_place": {"about": "PBEsol's binding at each unlike place that it relaxed, on the relaxations' mesh, plus the finer meshes' change of the best place's binding. So the other rows can be 0.1 eV off.", "columns": ["x from the core's middle (Å)", "y", "the clean site's volume (% over the crystal's)", "nearest atoms", "binding (eV)"], "rows": [[-2.1, 0.4, 1.8, "5 Nb at 2.15–2.21 Å", 0.14], [-3.2, -1.7, 1.1, "6 Nb at 2.13–2.41 Å", 0.03], [-1.2, 0.9, 2.1, "6 Nb at 2.24–2.34 Å", 0.01]]}, "structures_in_PBEsol": {"about": "Of the main states. Atoms are given in Å from the guest, with z along the line, and at the core y normal to {110}. The crystal's nearest neighbours are 2.83 Å apart. An interstitial's clean site is the six nearest atoms of the clean cell. A Löwdin charge depends on its basis, and suits only a comparison of the two places.", "clean_core": {"atoms_unlike_the_crystal's_by_common_neighbour_analysis_in_2.83_ang_of_line": {"other": 3}}, "at_the_core": {"ang_from_the_core's_middle": 2.1, "clean_site's_Voronoi_volume_percent_over_the_crystal's": 1.8, "nearest_atoms": "5 Nb at 2.15–2.21 Å", "host_atoms_that_moved_over_0.3_bonds": 0, "Lowdin_charge_e": -0.32, "moment_added_to_the_cell_muB": 0.0, "atoms": ["F 0.00 0.00 0.00", "Nb 1.00 -1.23 1.45", "Nb -0.50 1.49 -1.47", "Nb -1.89 -1.06 0.04", "Nb -0.50 1.40 1.62", "Nb 0.93 -1.13 -1.66", "Nb 2.35 1.38 -0.89", "Nb 2.27 1.32 2.03", "Nb -0.50 -3.37 -0.58", "Nb -3.12 1.35 0.74", "Nb -1.84 -1.02 -2.81", "Nb -1.83 -1.03 2.88", "Nb 3.62 -1.04 0.19", "Nb 0.92 3.66 0.30", "Nb -3.12 1.35 -2.11", "Nb -0.50 -3.37 2.28", "Nb -1.73 3.70 -0.43", "Nb 2.28 -3.41 0.67"]}, "in_the_perfect_crystal": {"nearest_atoms": "6 Nb at 2.08–2.36 Å", "host_atoms_that_moved_over_0.3_bonds": 0, "Lowdin_charge_e": -0.33, "moment_added_to_the_cell_muB": 0.0, "atoms": ["F 0.00 0.00 0.00", "Nb -0.84 -1.46 -1.21", "Nb 0.85 1.46 1.21", "Nb -0.68 -1.19 1.91", "Nb 0.69 1.19 -1.92", "Nb -2.04 1.18 0.00", "Nb 2.05 -1.18 0.00", "Nb -2.00 1.18 2.84", "Nb 2.02 -1.15 2.84", "Nb -2.02 1.15 -2.84", "Nb 2.00 -1.18 -2.84", "Nb -3.35 -1.17 0.92", "Nb 3.36 1.17 -0.92", "Nb 0.67 -3.49 0.92", "Nb -0.67 3.49 -0.92", "Nb 0.69 1.20 3.85", "Nb -0.69 -1.20 -3.86", "Nb -2.05 -3.55 -0.03", "Nb 2.05 3.55 0.03", "Nb -0.67 3.56 1.94", "Nb -3.42 -1.19 -1.94", "Nb 0.68 -3.56 -1.95", "Nb 3.42 1.19 1.94"]}}, "run_times": ["PBEsol relaxation of the host alone in the dipole's cell, with a search for lower electronic states, in our DFT code (405 atoms): 86 s on one H200.", "a search of a defect's sites and shapes, with the learned potential PET-MAD, 2 runs (216 to 405 atoms): 123 to 343 s each on 16 vCPUs (AMD EPYC).", "PBEsol relaxation of the defect in the dipole's cell, with a search for lower electronic states, in our DFT code, 4 runs (406 atoms): 94 to 116 s each on one H100.", "PBEsol single point of the host alone in the dipole's cell, on a finer mesh, in our DFT code (405 atoms): 27 s on one H200.", "PBEsol single point of the defect in the dipole's cell, on a finer mesh, in our DFT code (406 atoms): 50 s on one H100.", "r²SCAN single point of the defect in the dipole's cell, with a search for lower electronic states, in our DFT code (406 atoms): 150 s on one H100.", "r²SCAN single point of the host alone in the dipole's cell, with a search for lower electronic states, in our DFT code (405 atoms): 124 s on one H100.", "RPBE single point of the defect in the dipole's cell, with a search for lower electronic states, in our DFT code (406 atoms): 96 s on one H100.", "RPBE single point of the host alone in the dipole's cell, with a search for lower electronic states, in our DFT code (405 atoms): 76 s on one H200.", "PBEsol relaxation of the host alone in the perfect supercell, with a search for lower electronic states, in our DFT code (216 atoms): 707 s on 16 vCPUs (AMD EPYC).", "PBEsol relaxation of the defect in the perfect supercell, with a search for lower electronic states, in our DFT code (217 atoms): 28 s on one H100.", "PBEsol single point of the host alone in the perfect supercell, on a finer mesh, in our DFT code (216 atoms): 22 s on one H200.", "PBEsol single point of the defect in the perfect supercell, on a finer mesh, in our DFT code (217 atoms): 29 s on one H100.", "r²SCAN single point of the defect in the perfect supercell, with a search for lower electronic states, in our DFT code (217 atoms): 41 s on one H100.", "r²SCAN single point of the host alone in the perfect supercell, with a search for lower electronic states, in our DFT code (216 atoms): 1,597 s on 16 vCPUs (AMD EPYC).", "RPBE single point of the defect in the perfect supercell, with a search for lower electronic states, in our DFT code (217 atoms): 29 s on one H100.", "RPBE single point of the host alone in the perfect supercell, with a search for lower electronic states, in our DFT code (216 atoms): 891 s on 16 vCPUs (AMD EPYC)."]}